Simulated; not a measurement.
{"property": "nucleation of a metal on a surface: a small cluster, flat against heaped", "metal": "Ta", "atoms": 5, "substrate": "monolayer h-BN", "series": ["Ta clusters on monolayer h-BN, by the number of atoms", "Clusters of 5 atoms on monolayer h-BN, by the metal", "Clusters of 5 Ta atoms, by the substrate"], "slab": "It's one free-standing layer. Its cell has 50 atoms.", "method": "Plane-wave PAW DFT, with a dipole correction, a 2×2 k-mesh and 0.03 eV of Gaussian smearing, from which the energies are extrapolated to none. r²SCAN+rVV10 (cutoff 510 eV) chose the structures. PBEsol (510 eV) and rev-vdW-DF2 (510 eV) relaxed those again wherever they give a value, with no wider search. Each of these has its own lattice constant. In the DFT code each final energy had a search for lower electronic states with collinear spins, which doesn't try every magnetic order. There is no spin–orbit, zero-point or thermal term, and no vibrations were calculated. The free atom is in each method's lowest state, which needn't be the real atom's.", "search": "The learned potentials PET-MAD-S v1.6.0 and PET-OMat-S v1.0.0 (with D3) and a third one relaxed 470 random, grown and altered starts, and any that split or came within 4.3 Å of its periodic image was dropped. r²SCAN+rVV10 at 450 eV on a 1×1 k-mesh shifted off Γ began to relax 16 of their low structures, and went on with 3, of which 2 had the full settings. A potential also chose some of the relaxations' steps, but every structure here ends on DFT's own forces (at most 0.06 eV/Å, or 0.08 in the other relaxed methods). In PBEsol the lone adatom is a lower one, at another site or spin than the one that is printed, from a separate search for its diffusion in the same cell. The clusters had no such search, so that is left out of the agreement on the binding's sign.", "definitions": "A cluster is heaped if an atom sits on top of others, or stands over 1.2 Å above one and clearly further from the slab, so an upright one counts. Any other is called flat, and can be tilted, puckered or even three-dimensional. Either may be a saddle. One under which a bond of the slab has parted counts apart, as reacted. Reactions, alloying and defects weren't searched for. But for their difference, the energies are of the lower of flat and heaped, and a positive binding is a gain.", "known_errors": "This method missed our own marks against measurements. In r²SCAN+rVV10, dimers' binding on metals had a median error of 47% (0.09 eV; always guessing the measured median gives 34%), too strong in 6 of 14, with the right sign in 10 of 11 changes over 0.1 eV. Lone atoms' binding, nearly all on metals, had a median error of 26% (0.53 eV; always guessing the measured median gives 15%), too strong in 21 of 26, with the right sign in 48 of 62 changes over 0.1 eV. Whether the flat cluster of six is the lower gave the observed wetting in 50 of 59 pairs, and wrongly said 'wets' in 9 and 'does not wet' in 0, while guessing that metals alone are wetted gets 50. No nitride, silica or passivated face was among these. A search of twice the effort from another seed, on 25 random pairs of this sort, ended over 0.1 eV lower for 8 of 129 structures and as much higher for 1 (by at most 1.2 eV, or 11% of that one's binding against free atoms). It found 6 forms that the first hadn't, and missed 3. With a denser mesh (and a metal one layer thicker) or a wider sheet, the binding per atom of 12 clusters of four against free atoms moved by at most 0.09 eV (2%). Heaped less flat moved by at most 0.11 eV (10% of its mean size), but for one case whose new search missed the lowest heap, by 2.0 eV.", "energies_eV": {"heaped less flat, for the whole cluster (positive if flat is lower)": {"r²SCAN+rVV10": -1.15, "PBEsol": -0.94, "rev-vdW-DF2": -1.12}, "binding per atom, against lone adatoms": {"r²SCAN+rVV10": 4.07, "PBEsol": 4.53, "rev-vdW-DF2": 4.39}, "binding of the last atom, against a lone adatom": {"r²SCAN+rVV10": 5.45, "PBEsol": 5.89, "rev-vdW-DF2": 5.77}, "energy per atom over the bulk metal": {"r²SCAN+rVV10": 3.43, "PBEsol": 3.28, "rev-vdW-DF2": 3.17}, "binding per atom, against free atoms": {"r²SCAN+rVV10": 4.87, "PBEsol": 5.65, "rev-vdW-DF2": 5.08}, "binding against two clusters, of 3 and 2 atoms": {"r²SCAN+rVV10": 5.74, "PBEsol": 5.74, "rev-vdW-DF2": 5.53}}, "agreement_on_the_sign": {"heaped less flat, for the whole cluster (positive if flat is lower)": "all 3 methods agree", "binding per atom, against lone adatoms": "all 2 methods agree"}, "structures_in_r²SCAN+rVV10": {"surface_cell_ang": [[12.5, 0.0], [6.25, 10.82]], "flat": {"shape": "planar", "raised_atoms": 0, "distances_between_neighbours_ang": [2.46, 2.46, 2.55, 2.56, 2.58, 2.69, 2.7], "each_atom's_nearest_in_the_slab_ang": ["N 2.17, B 2.48, B 2.48", "N 2.21, B 2.47, B 2.52", "N 2.21, B 2.47, B 2.52", "N 2.27, B 2.48, B 2.61", "N 2.27, B 2.49, B 2.60"], "heights_over_the_clean_slab's_highest_atom_but_H_ang": [2.35, 2.52, 2.52, 2.43, 2.45], "largest_move_of_a_slab_atom_but_H_ang": 0.52, "bader_charge_e": 1.75, "atoms'_Hirshfeld_moments_muB": [0.0, 0.4, 0.5, -0.2, 0.3], "moment_of_the_cell_muB": 1.0, "highest_filled_and_lowest_empty_level_on_the_mesh_from_the_vacuum_eV": [-4.0, -3.41], "binding_within_the_cluster_lifted_off_and_frozen_eV": 18.47, "binding_of_that_frozen_cluster_to_the_slab_eV": 4.76, "distance_to_its_periodic_image_ang": 7.4, "atoms_from_its_middle_ang": ["Ta 0.00 -1.04 -0.10", "Ta 1.29 1.32 0.07", "Ta -1.28 1.31 0.07", "Ta -2.55 -0.80 -0.03", "Ta 2.54 -0.80 -0.01"], "nearest_slab_atoms_ang": ["N 0.01 -0.80 -2.26", "N -1.26 1.43 -2.14", "N 1.27 1.43 -2.14", "N 2.54 -0.79 -2.28", "N -2.53 -0.79 -2.30", "B 0.01 0.66 -1.94", "B 1.28 -1.53 -2.17", "B -2.54 0.67 -2.02", "B -1.27 -1.53 -2.18", "B 2.55 0.68 -2.01", "B -3.77 -1.51 -2.49", "B 3.78 -1.51 -2.47", "B 1.26 2.86 -2.42", "B -1.25 2.86 -2.42", "N -1.25 -2.97 -2.44", "N 1.26 -2.97 -2.44"]}, "heaped": {"shape": "three-dimensional", "raised_atoms": 1, "distances_between_neighbours_ang": [2.53, 2.53, 2.54, 2.54, 2.56, 2.56, 2.63, 2.71, 3.08], "each_atom's_nearest_in_the_slab_ang": ["N 2.27, B 2.54, B 2.55", "B 3.97", "N 2.27, B 2.54, B 2.55", "N 2.53, B 2.56", "N 2.31, B 2.63, B 2.63"], "heights_over_the_clean_slab's_highest_atom_but_H_ang": [2.45, 4.47, 2.45, 2.86, 2.56], "largest_move_of_a_slab_atom_but_H_ang": 0.6, "bader_charge_e": 1.15, "atoms'_Hirshfeld_moments_muB": [0.3, 0.2, 0.3, 0.2, 0.1], "moment_of_the_cell_muB": 1.0, "highest_filled_and_lowest_empty_level_on_the_mesh_from_the_vacuum_eV": [-3.58, -2.81], "binding_within_the_cluster_lifted_off_and_frozen_eV": 21.73, "binding_of_that_frozen_cluster_to_the_slab_eV": 2.64, "distance_to_its_periodic_image_ang": 9.2, "atoms_from_its_middle_ang": ["Ta 0.74 1.35 -0.51", "Ta 0.07 -0.04 1.51", "Ta -0.80 -1.32 -0.51", "Ta -1.74 1.00 -0.10", "Ta 1.73 -1.00 -0.39"], "nearest_slab_atoms_ang": ["N 0.55 1.15 -2.76", "N -0.72 -1.05 -2.76", "N 1.83 -1.06 -2.70", "N -1.99 1.15 -2.61", "B -0.71 0.41 -2.36", "B 1.82 0.41 -2.61", "B 0.55 -1.79 -2.61", "B 0.54 2.57 -2.98", "B -1.96 -1.76 -2.98", "B 3.07 -1.77 -2.91", "B -3.22 0.41 -2.87", "B -1.96 2.58 -2.87", "N 1.80 3.29 -3.02", "N 3.07 1.13 -2.90", "N 0.55 -3.22 -2.91", "N -1.95 -3.20 -3.02"]}}, "lone_adatom": {"binding_against_the_free_atom_eV": {"r²SCAN+rVV10": 0.8, "PBEsol": 1.12, "rev-vdW-DF2": 0.69}, "in_r²SCAN+rVV10": {"each_atom's_nearest_in_the_slab_ang": ["N 2.29"], "heights_over_the_clean_slab's_highest_atom_but_H_ang": [2.35], "largest_move_of_a_slab_atom_but_H_ang": 0.08, "bader_charge_e": 0.27, "atoms'_Hirshfeld_moments_muB": [4.2], "moment_of_the_cell_muB": 5.0, "highest_filled_and_lowest_empty_level_on_the_mesh_from_the_vacuum_eV": [-3.36, -2.11]}}, "free_atom's_unpaired_electrons": {"r²SCAN+rVV10": 3.0, "PBEsol": 3.0, "rev-vdW-DF2": 3.0, "HSE06+D3(BJ)": 3.0}, "bulk_metal_cohesive_energy_eV": {"r²SCAN+rVV10": 8.3, "PBEsol": 8.93, "rev-vdW-DF2": 8.26}, "clean_slab_in_r²SCAN+rVV10": {"band_edges_from_the_vacuum_on_a_3x3_mesh_through_Gamma_eV": [-6.04, -0.84]}, "other_runs": "Those of the lone adatom, the clean slab and the other references are in this pair's record of two atoms, and each smaller cluster's in its own.", "run_times": ["relaxations with a learned potential, and not DFT, 5 runs (55 atoms): 1 to 23 s each on one shared H100.", "search for a cluster's structures on the learned potential PET-MAD-S v1.6.0 (55 atoms): 220 s on 8 vCPUs (Intel Xeon).", "search for a cluster's structures on the learned potential PET-OMat-S v1.0.0 (55 atoms): 273 s on 8 vCPUs (AMD EPYC).", "r²SCAN+rVV10 points of a first look at a cluster, in the DFT code, 11 runs (55 atoms): 100 to 373 s each on 8 vCPUs (AMD EPYC, AMD EPYC 9755, Intel Xeon).", "r²SCAN+rVV10 points of a first look at a cluster (first steps chosen on PET-MAD-S v1.6.0, corrected to them), in the DFT code, 3 runs (55 atoms): 201 to 316 s each on 8 vCPUs (AMD EPYC).", "r²SCAN+rVV10 points of a first look at a cluster (first steps chosen on PET-OMat-S v1.0.0, corrected to them), in the DFT code, 2 runs (55 atoms): 203 to 211 s each on 8 vCPUs (AMD EPYC 9755, Intel Xeon).", "r²SCAN+rVV10 points that relax a cluster (first steps chosen on PET-OMat-S v1.0.0, corrected to them), in the DFT code, 2 runs (55 atoms): 49 to 79 s each on 8 vCPUs (AMD EPYC, AMD EPYC 9755).", "r²SCAN+rVV10 points that relax a cluster, in the DFT code (55 atoms): 202 s on 8 vCPUs (AMD EPYC).", "r²SCAN+rVV10 points that relax a cluster, with the search for lower states (first steps chosen on PET-OMat-S v1.0.0, corrected to them), in the DFT code, 2 runs (55 atoms): 405 to 508 s each on 16 vCPUs (AMD EPYC).", "PBEsol points that relax a cluster, with the search for lower states (first steps chosen on PET-OMat-S v1.0.0, corrected to them), in the DFT code, 2 runs (55 atoms): 152 to 264 s each on 16 vCPUs (AMD EPYC).", "rev-vdW-DF2 points that relax a cluster, with the search for lower states (first steps chosen on PET-OMat-S v1.0.0, corrected to them), in the DFT code, 2 runs (55 atoms): 227 to 375 s each on 16 vCPUs (AMD EPYC 9755, Intel Xeon).", "r²SCAN+rVV10 single points of a cluster lifted off its slab, with the search for lower states, in the DFT code, 2 runs (5 atoms): 463 to 755 s each on 8 vCPUs (AMD EPYC 9755)."]}